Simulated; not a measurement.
{"series": "On MgF₂(110), one Mg atom takes one PMe₃ after another", "what_changes": "their number", "about": "These values are gathered from the members' own records, and the series may have further members that aren't given here. A pair of members is compared in the methods that have both. The methods disagree on it if two put it in opposite orders, each by more than any stated margin, and it's otherwise too close to tell if one is within that margin. Signs are counted likewise. A percentage is null where the mean size is within the margin. Agreement between methods doesn't show that they're right.", "quantities": [{"quantity": "the energy of the whole removal from this site, in eV", "methods_and_checks": ["A model of a step in thermal atomic layer etching. Materials and reagents are varied systematically, so this pair needn't be a known or workable etch. Each value is the energy of its equation's right side less the left, so a large positive one is a very unfavourable step. What isn't in square brackets is a gas. Each gas is the one written molecule, though some would condense or form dimers, as those of Al and Ga do strongly. Plane-wave PAW DFT, with no zero-point terms. Learned potentials proposed the structures, r²SCAN+rVV10 converged them, and any other method is a single point on those. RPBE has no dispersion term, so can put a state that dispersion binds, as it does a large adsorbed molecule, far too high. This sort of step hasn't been checked against measurements on surfaces. With two or more ligands on the atom, one search alone can miss a far lower form. "], "members": [{"member": "1", "note": "[surface] + PMe₃ → [vacancy] + MgF₂(PMe₃). In r²SCAN+rVV10 the vacancy can heal by 1.0 eV.", "r²SCAN+rVV10": 5.09, "HSE06-D3(BJ)": 4.83, "rev-vdW-DF2": 4.44, "RPBE": 3.53, "ωB97M-V": 4.94}, {"member": "2", "note": "[surface] + 2 PMe₃ → [vacancy] + MgF₂(PMe₃)₂. In r²SCAN+rVV10 the vacancy can heal by 1.0 eV.", "r²SCAN+rVV10": 4.22, "HSE06-D3(BJ)": 3.97, "rev-vdW-DF2": 3.7, "RPBE": 3.03, "ωB97M-V": 4.16}], "agreement": {"margin": 0.03, "all methods but RPBE": {"on_each_member's_sign": {"agree": 2, "disagree": 0}, "on_each_pair's_order": {"agree": 1, "disagree": 0}}, "all methods": {"on_each_member's_sign": {"agree": 2, "disagree": 0}, "on_each_pair's_order": {"agree": 1, "disagree": 0}}, "HSE06-D3(BJ) against r²SCAN+rVV10": {"on_each_member's_sign": {"agree": 2, "disagree": 0}, "on_each_pair's_order": {"agree": 1, "disagree": 0}, "mean_difference": -0.255, "mean_absolute_difference_as_percent_of_the_mean_size": 5.5, "mean_absolute_difference_in_changes_between_members_as_percent_of_their_mean_size": 1.1}, "rev-vdW-DF2 against r²SCAN+rVV10": {"on_each_member's_sign": {"agree": 2, "disagree": 0}, "on_each_pair's_order": {"agree": 1, "disagree": 0}, "mean_difference": -0.585, "mean_absolute_difference_as_percent_of_the_mean_size": 12.6, "mean_absolute_difference_in_changes_between_members_as_percent_of_their_mean_size": 14.9}, "ωB97M-V against r²SCAN+rVV10": {"on_each_member's_sign": {"agree": 2, "disagree": 0}, "on_each_pair's_order": {"agree": 1, "disagree": 0}, "mean_difference": -0.105, "mean_absolute_difference_as_percent_of_the_mean_size": 2.3, "mean_absolute_difference_in_changes_between_members_as_percent_of_their_mean_size": 10.3}, "RPBE against r²SCAN+rVV10": {"on_each_member's_sign": {"agree": 2, "disagree": 0}, "on_each_pair's_order": {"agree": 1, "disagree": 0}, "mean_difference": -1.38, "mean_absolute_difference_as_percent_of_the_mean_size": 29.5, "mean_absolute_difference_in_changes_between_members_as_percent_of_their_mean_size": 42.5}}}, {"quantity": "the energy of the whole removal from the bulk crystal, in eV", "methods_and_checks": ["A model of a step in thermal atomic layer etching. Materials and reagents are varied systematically, so this pair needn't be a known or workable etch. Each value is the energy of its equation's right side less the left, so a large positive one is a very unfavourable step. What isn't in square brackets is a gas. Each gas is the one written molecule, though some would condense or form dimers, as those of Al and Ga do strongly. Plane-wave PAW DFT, with no zero-point terms. Learned potentials proposed the structures, r²SCAN+rVV10 converged them, and any other method is a single point on those. RPBE has no dispersion term, so can put a state that dispersion binds, as it does a large adsorbed molecule, far too high. This sort of step hasn't been checked against measurements on surfaces. With two or more ligands on the atom, one search alone can miss a far lower form. "], "members": [{"member": "1", "note": "[Mg's share of the crystal] + PMe₃ → MgF₂(PMe₃).", "r²SCAN+rVV10": 3.25, "HSE06-D3(BJ)": 3.11, "rev-vdW-DF2": 2.83, "RPBE": 2.2, "ωB97M-V": 3.17}, {"member": "2", "note": "[Mg's share of the crystal] + 2 PMe₃ → MgF₂(PMe₃)₂.", "r²SCAN+rVV10": 2.38, "HSE06-D3(BJ)": 2.25, "rev-vdW-DF2": 2.09, "RPBE": 1.7, "ωB97M-V": 2.38}], "agreement": {"margin": 0.03, "all methods but RPBE": {"on_each_member's_sign": {"agree": 2, "disagree": 0}, "on_each_pair's_order": {"agree": 1, "disagree": 0}}, "all methods": {"on_each_member's_sign": {"agree": 2, "disagree": 0}, "on_each_pair's_order": {"agree": 1, "disagree": 0}}, "HSE06-D3(BJ) against r²SCAN+rVV10": {"on_each_member's_sign": {"agree": 2, "disagree": 0}, "on_each_pair's_order": {"agree": 1, "disagree": 0}, "mean_difference": -0.135, "mean_absolute_difference_as_percent_of_the_mean_size": 4.8, "mean_absolute_difference_in_changes_between_members_as_percent_of_their_mean_size": 1.1}, "rev-vdW-DF2 against r²SCAN+rVV10": {"on_each_member's_sign": {"agree": 2, "disagree": 0}, "on_each_pair's_order": {"agree": 1, "disagree": 0}, "mean_difference": -0.355, "mean_absolute_difference_as_percent_of_the_mean_size": 12.6, "mean_absolute_difference_in_changes_between_members_as_percent_of_their_mean_size": 14.9}, "ωB97M-V against r²SCAN+rVV10": {"on_each_member's_sign": {"agree": 2, "disagree": 0}, "on_each_pair's_order": {"agree": 1, "disagree": 0}, "mean_difference": -0.04, "mean_absolute_difference_as_percent_of_the_mean_size": 1.4, "mean_absolute_difference_in_changes_between_members_as_percent_of_their_mean_size": 9.2}, "RPBE against r²SCAN+rVV10": {"on_each_member's_sign": {"agree": 2, "disagree": 0}, "on_each_pair's_order": {"agree": 1, "disagree": 0}, "mean_difference": -0.865, "mean_absolute_difference_as_percent_of_the_mean_size": 30.7, "mean_absolute_difference_in_changes_between_members_as_percent_of_their_mean_size": 42.5}}}]}